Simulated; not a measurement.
{"material": "amorphous As₃₈Ge₂₀S₃₆.₁Se₅.₉", "family": "chalcogenide glasses", "design": {"Ge": 20, "As": 38, "Sb": 0, "Si": 0, "Ga": 0, "chalcogens": {"S": 86, "Se": 14}}, "nominal_atomic_percent": {"As": 38, "Ge": 20, "S": 36.12, "Se": 5.88}, "method": "One small cell of this glass, which a learned potential quenched from the melt. r²SCAN-D3 in the DFT code relaxed the atoms without spin, in a cell whose volume the potential had set, and HSE06 was run on the result. A gap lies between a cell's highest filled and lowest empty levels at Γ. The gap without tail states leaves about four orbitals per hundred atoms out of each band. The formation energy is from the elements' crystals, with no correction. The quench is many orders of magnitude faster than any real melt's, and the glass has no hydrogen or pores, so a deposited film may be denser or lighter. This composition may crystallise or unmix when it is really melted. In tests r²SCAN-D3 lowered the potential's resting cells by 20 to 75 meV/atom, so the potential's structures are approximate.", "check_against_measurements": "None of these values has been checked against measurements.", "atoms_in_the_cell": {"As": 30, "Ge": 16, "S": 28, "Se": 4}, "shows_crystalline_order": false, "formation_energy_ev_per_atom": -0.065, "r2scan_gap_ev": 0.704, "r2scan_gap_without_tail_states_ev": 1.462, "hse06_gap_ev": 1.09, "hse06_gap_without_tail_states_ev": 1.912, "relaxation": {"converged": true, "steps": 18, "energy_change_ev": -1.729, "largest_force_left_ev_per_angstrom": 0.038}, "structure_from_the_learned_potential": {"cubic_cell_side_angstrom": 12.889, "positions_angstrom": {"As": [[2.04, 1.448, 10.853], [7.263, 7.349, 5.67], [12.098, 7.449, 12.843], [6.226, 5.548, 11.901], [6.598, 3.754, 2.215], [3.445, 0.496, 7.635], [11.005, 6.913, 2.161], [7.487, 11.824, 12.797], [10.782, 9.454, 12.397], [5.651, 12.568, 6.645], [9.627, 12.443, 11.687], [9.795, 1.779, 12.779], [5.284, 9.222, 12.151], [5.103, 10.468, 3.934], [4.709, 0.011, 4.355], [0.699, 9.383, 6.633], [10.146, 11.81, 5.344], [4.303, 0.858, 9.94], [7.303, 5.899, 1.235], [7.969, 4.074, 4.28], [4.28, 6.994, 12.596], [2.055, 9.323, 2.357], [4.253, 10.23, 1.521], [2.396, 3.857, 10.336], [1.392, 8.772, 0.082], [5.24, 6.992, 2.043], [7.504, 0.075, 10.586], [10.541, 1.341, 5.328], [4.553, 3.218, 9.184], [7.819, 2.448, 11.358]], "Ge": [[3.063, 8.89, 9.33], [6.97, 0.15, 3.372], [10.265, 3.946, 3.326], [5.079, 8.831, 6.169], [1.626, 7.159, 5.9], [12.554, 5.029, 7.945], [6.645, 7.678, 9.143], [12.48, 10.963, 4.922], [12.875, 10.656, 12.245], [10.207, 10.271, 1.901], [12.157, 4.651, 4.87], [12.596, 9.44, 8.923], [1.523, 11.709, 2.171], [9.158, 9.651, 7.856], [8.105, 1.699, 4.951], [11.137, 3.365, 9.899]], "S": [[11.756, 2.297, 11.736], [10.565, 8.468, 9.146], [7.522, 6.282, 7.618], [3.843, 10.357, 10.843], [11.993, 9.51, 3.272], [10.024, 11.71, 7.597], [10.771, 1.721, 3.114], [7.004, 1.443, 6.924], [1.089, 12.503, 4.223], [1.104, 7.978, 9.954], [4.448, 7.139, 9.019], [7.681, 7.031, 11.026], [7.142, 9.852, 8.851], [12.807, 12.397, 0.776], [10.307, 4.877, 1.275], [7.118, 0.77, 1.195], [11.813, 5.485, 10.001], [0.678, 6.283, 4.066], [3.602, 2.695, 7.206], [12.375, 2.786, 8.116], [3.477, 12.323, 1.179], [8.986, 8.804, 5.798], [7.268, 10.797, 3.371], [2.718, 10.168, 7.458], [9.146, 8.165, 2.131], [3.678, 7.366, 5.075], [11.102, 5.857, 6.49], [1.775, 5.607, 7.525]], "Se": [[2.822, 2.986, 12.503], [8.851, 3.221, 9.344], [4.53, 4.819, 2.787], [0.104, 11.521, 10.041]]}}, "structure_relaxed_by_dft": {"cubic_cell_side_angstrom": 12.889, "positions_angstrom": {"As": [[2.46, 1.518, 11.177], [7.188, 7.507, 5.505], [11.844, 7.436, 12.808], [6.01, 5.544, 11.751], [6.697, 3.839, 2.327], [3.477, 0.612, 7.655], [11.03, 6.74, 2.169], [7.309, 11.954, 12.856], [10.436, 9.44, 12.548], [5.673, 12.778, 6.571], [9.561, 12.339, 11.923], [9.811, 1.774, 12.741], [5.247, 9.314, 12.322], [5.305, 10.555, 3.808], [4.671, 0.036, 4.273], [0.724, 9.359, 6.673], [10.12, 11.858, 5.369], [4.54, 1.108, 9.863], [7.421, 5.784, 0.94], [8.185, 4.247, 4.288], [4.255, 7.069, 12.751], [1.383, 9.198, 2.614], [4.041, 9.954, 1.631], [2.546, 3.907, 10.58], [1.105, 8.671, 0.218], [5.555, 7.089, 2.002], [7.541, 0.083, 10.624], [10.487, 1.402, 5.359], [4.524, 3.478, 9.06], [7.971, 2.507, 11.142]], "Ge": [[2.977, 8.975, 9.466], [6.924, 0.387, 3.297], [10.475, 3.845, 3.329], [5.19, 9.127, 6.055], [1.767, 6.981, 5.73], [12.586, 4.919, 7.903], [6.607, 7.638, 9.04], [12.508, 11.091, 5.005], [12.564, 10.558, 12.326], [10.025, 10.139, 2.064], [12.542, 4.21, 4.847], [12.529, 9.456, 8.954], [1.367, 11.597, 2.16], [9.168, 9.635, 7.761], [8.08, 1.896, 4.939], [11.29, 3.146, 9.801]], "S": [[11.777, 2.084, 11.669], [10.542, 8.445, 9.092], [7.234, 6.285, 7.397], [3.766, 10.434, 10.94], [12.084, 9.477, 3.461], [9.974, 11.731, 7.617], [10.647, 1.539, 3.094], [6.562, 1.959, 6.581], [1.11, 12.558, 4.204], [1.023, 8.0, 10.012], [4.36, 7.257, 9.07], [7.563, 7.004, 10.943], [7.16, 9.795, 8.763], [12.659, 12.357, 0.814], [10.459, 4.723, 1.256], [6.871, 0.981, 1.107], [11.775, 5.333, 9.942], [0.895, 6.095, 3.953], [3.35, 2.8, 7.206], [12.74, 2.684, 8.165], [3.361, 12.061, 1.203], [9.09, 8.753, 5.732], [7.451, 11.051, 3.396], [2.618, 10.177, 7.537], [9.145, 7.987, 2.369], [3.813, 7.491, 5.093], [11.22, 5.494, 6.312], [1.793, 5.683, 7.533]], "Se": [[3.521, 3.098, 12.608], [9.105, 2.707, 9.051], [4.727, 5.048, 2.988], [12.881, 11.509, 10.093]]}}, "run_times": ["a learned potential's quench at 0.5 K/ps in LAMMPS, 4 melts to a run, 4 runs (399 to 401 atoms): 6,969 to 7,096 s each on 4 vCPUs (AMD EPYC).", "a learned potential's quench of 6 small cells in LAMMPS (80 atoms): 335 s on 4 vCPUs (AMD EPYC).", "r²SCAN-D3 relaxation, 6 runs (78 to 83 atoms): 220 to 358 s each on 16 vCPUs (AMD EPYC, Intel Xeon).", "r²SCAN-D3 single point, 6 runs (78 to 83 atoms): 8 to 19 s each on 16 vCPUs (AMD EPYC, Intel Xeon).", "HSE06 single point, 6 runs (78 to 83 atoms): 18 to 43 s each on 16 vCPUs (AMD EPYC)."]}